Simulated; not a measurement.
{"formula": "Rh2IrO6", "space_group": "P4_2/mnm", "property": "magnetic ordering temperature, exchange couplings and magnons", "method": {"name": "r²SCAN linear response, with a classical Monte Carlo", "program": "The DFT code and UppASD 6.0.2"}, "notes": ["These values belong to the calculated collinear order, which may well not be the real one, and another order would have others.", "The spins are turned slightly, with all the electrons free to relax, and the energy is mapped on E = −Σ J e·e over pairs of unit vectors, so a positive J favours parallel spins.", "The model leaves out anisotropy, which can hold a collinear order against a small gain.", "The Curie–Weiss temperature is much rougher than an ordering temperature, and can have the wrong sign where couplings compete.", "A coupling's neighbours are the number of such pairs that an atom of its first site has, on average.", "The values leave out spin–orbit coupling.", "The remaining notes are on the crystal's structure and ground state.", "Without a U, r²SCAN can turn an insulating oxide or halide with moments into a metal.", "r²SCAN can give a metal moments that are too large, or that the real one lacks, and can choose the wrong order."], "caution": "Some of these results are doubtful; see the notes after them.", "structure": {"cell": {"a": 4.491, "c": 9.331}, "sites": [["Rh", "4e", 0, 0, 0.3334], ["Ir", "2a", 0, 0, 0], ["O", "4f", 0.3034, 0.3034, 0], ["O", "8j", 0.3087, 0.3087, 0.3343]], "relaxed_in": "r²SCAN", "starting_structure": "a guess, made by putting other elements into another crystal's structure, and relaxing or resizing it with learned potentials"}, "values": {"curie_temperature_K": null, "mean_field_temperature_K": null, "curie_weiss_temperature_K": 12, "model_keeps_the_order": false, "magnon_bandwidth_meV": null, "mean_spins_with_what_they_induce_μB": {"Ir": 0.41}, "chief_couplings": [{"pair": "Ir–Ir", "distance_Å": 4.49, "neighbours": 4, "J_meV": 0.65}, {"pair": "Ir–Ir", "distance_Å": 5.64, "neighbours": 8, "J_meV": -0.1}, {"pair": "Ir–Ir", "distance_Å": 6.35, "neighbours": 2, "J_meV": -0.71}, {"pair": "Ir–Ir", "distance_Å": 6.35, "neighbours": 2, "J_meV": 0.03}, {"pair": "Ir–Ir", "distance_Å": 9.33, "neighbours": 2, "J_meV": 0.21}, {"pair": "Ir–Ir", "distance_Å": 10.04, "neighbours": 4, "J_meV": 0.3}, {"pair": "Ir–Ir", "distance_Å": 10.04, "neighbours": 4, "J_meV": 0.1}, {"pair": "Ir–Ir", "distance_Å": 10.61, "neighbours": 8, "J_meV": 0.16}, {"pair": "Ir–Ir", "distance_Å": 11.29, "neighbours": 4, "J_meV": -0.16}, {"pair": "Ir–Ir", "distance_Å": 11.29, "neighbours": 4, "J_meV": -0.08}]}, "ground_state": {"method": "r²SCAN", "program": "dft", "energy_above_hull_meV_per_atom": 0, "magnetic_order": "ferromagnetic", "kind_of_order_is_decided_in_this_method": false}, "notes_on_the_results": {"notes": ["No d or f shell in it has a moment of over 0.25 μB, so the model takes the atoms with the largest moments for its spins. Such moments needn't act as rigid spins, so its temperatures may be far off.", "An oxide or a halide without a gap is often a false metal, whose couplings can be far from the real crystal's.", "In this calculation it is a metal.", "All of one atom's couplings add up to: Ir +3.03 meV. The model fades them out between 12 and 24 Å, and each sum is of the faded ones, though the chief couplings are given whole.", "Cooled in UppASD, the model ends in a spiral with a period of about 17 Å, 0.54 meV per spin below this order. That gain is 26.3% of the cooled state's energy. In that state the Ir–Ir pairs at 10.61 Å that are parallel in this order have a mean cosine of −0.18, and the Ir–Ir pairs at 11.29 Å that are parallel in this order have a mean cosine of −0.94.", "In a classical Monte Carlo (UppASD) the cooled state orders at 12 K, against 16 K in mean field. Since that state isn't the collinear order that was calculated, neither of its temperatures is given as a value. Couplings from small turns may not hold so far from the calculated order, so they suggest only that turning some spins would lower it. Moments this small change their size as they turn, which the model leaves out, so the temperatures may be wrong by a factor of two or more.", "The response is on a k-mesh of 486 points, with a smearing of 0.1 eV.", "A metal's distant couplings converge slowly. In our test on 142 metals of up to 16 atoms, by the force theorem, a k-mesh 1.5 times as fine, with the couplings faded out by 36 Å, changed the mean-field temperature by a median 1%. It changed those stiffnesses and magnon speeds that we would give as values by a median 3%, and one in ten by over 14%, and it reversed the order's stability against small turns in 9 of the metals.", "The remaining notes are on the crystal's structure and ground state.", "The magnetic order is undecided, since the lowest states are too close to rank with confidence.", "The moments vanish in a run with spin–orbit coupling, so the magnetic order that is given may exist only without it."]}, "run_times": {"this_property": ["r²SCAN single point (18 atoms, 72 k-points, spin-polarised, light settings): 15 s on 4 vCPUs (AMD EPYC).", "r²SCAN single point with exchange couplings (18 atoms, 486 k-points, spin-polarised): 13 min on 8 vCPUs (Intel Xeon).", "UppASD, classical Heisenberg Monte Carlo temperature scan with the model's ground state (2 spins and 604 couplings per cell, supercells of some thousands of spins): 11 min on 2 vCPUs (AMD EPYC).", "Together these used 2.1 vCPU-hours."]}}